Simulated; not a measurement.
{"material": "Fm-3m BaSe(100) on Pbca HfO₂(001)", "family": "junctions of semiconductors and insulators", "design": {"substrate": "HfO2 Pbca", "film": "BaSe", "fit": 1}, "method": "One abrupt interface between two stoichiometric slabs in vacuum, at 0 K, with the film strained to the substrate. Indices are on the axes of each space group's standard setting. Each crystal was relaxed beforehand in r²SCAN+rVV10 in VASP. The learned potential PET-MAD ranked its faces and endings, and with D3 chose the arrangement, and but for magnetic metals and some other magnets set the film's thinning and inner displacements and each slab's far face, which DFT holds as they are. r²SCAN+rVV10 in our DFT code (PAW, 480 eV, dipole correction) relaxed up to 6 Å on each side of the interface, and the same atoms of each slab alone, for up to three pairs of endings. The values are those of the pair with the highest work of separation less the cost of its two cuts, which is the potential's less what the bare slabs gain in DFT. Band edges are those of the unstrained bulk crystals in HSE06, plus any spin–orbit shift from r²SCAN in VASP, lined up by the atoms' potentials in each slab's middle, and followed to the interface along any field there.", "check_against_measurements": {"summary": "The valence offsets were compared with published measurements on 103 pairs, whatever face was measured, and the conduction offsets on 40, many of them derived from measured gaps. They were 0.91 and 0.93 eV off (root mean square). Half of the valence offsets were within 0.38 eV, but 19 missed by over 1 eV, and the worst by 3.9 eV. Sorted afterwards, those with a face that is said to be made neutral by a partly filled plane, or with a warning of a field, did no better than predicting no change, and those with a gap of over 6 eV were about 1.2 eV off. The work and the dipole are unchecked. About a fifth of the library was added after this comparison: most of its magnets, ordered alloys and semimetals, every crystal of over 24 atoms, and those with Pr, Nd or a noble gas.", "properties": {"valence offset": {"bar": "missed, with a mean error in a change of 0.92 eV, against a bar of 0.35 and 1.76 for predicting no change", "least_change_taken_as_resolved": "0.95 eV"}, "conduction offset": {"bar": "missed, with a mean error in a change of 0.70 eV, against a bar of 0.35 and 1.42 for predicting no change", "least_change_taken_as_resolved": "0.95 eV"}}}, "known_limit": "Our DFT code often warns that a k-mesh, which is shifted off Γ, lacks the crystal's symmetry. For 107 bulk crystals with that warning, the HSE06 gaps were within 0.1 eV of VASP's. Its effect on the slabs is untested.", "warnings": ["Nothing tests how far the two crystals would react in time, or whether this interface could be grown. Other faces, endings or oxygen contents can give very different values."], "caution": "Some of these results are doubtful; see the notes after them.", "substrate": {"formula": "HfO2", "space_group": "Pbca", "lattice_lengths_A": [5.037, 9.968, 5.214], "face": "(001)", "cells_in_the_ending": 1, "outer_planes_before_relaxing": "O₂, O₂ at 0.6 Å, Hf₂ at 1.1 Å, Hf₂ at 1.4 Å (the cut goes through a plane of O₄, and leaves it partly filled, with O₂)", "on_the_relaxed_bare_face": "each element's outermost atom lies at a depth of 0.0 Å for O and 1.0 Å for Hf", "hse06_gap_eV": 6.01, "r2scan_rvv10_gap_without_spin_orbit_coupling_eV": 4.88, "spin_orbit_coupling_included": true, "bare_ionisation_energy_eV": 9.21, "bare_electron_affinity_eV": 3.2}, "film": {"formula": "BaSe", "space_group": "Fm-3m", "lattice_lengths_A": [6.609, 6.609, 6.609], "face": "(100)", "cells_in_the_ending": 1, "outer_planes_before_relaxing": "BaSe, BaSe at 3.3 Å", "on_the_relaxed_bare_face": "each element's outermost atom lies at a depth of 0.0 Å for Se and 0.0 Å for Ba", "note": "The lattice lengths are the unstrained crystal's, and the bare levels the strained film's.", "hse06_gap_eV": 2.67, "r2scan_rvv10_gap_without_spin_orbit_coupling_eV": 2.31, "spin_orbit_coupling_included": true, "bare_ionisation_energy_eV": 4.55, "bare_electron_affinity_eV": 1.88}, "fit": "5 cells of BaSe(100) on 2 of HfO₂(001), with [031] along [010], in 100.4 Å² and 228 atoms; the film is strained by −3.6% and −4.6% in the plane and +1.4% along its normal", "values": {"valence_offset_eV": 2.57, "conduction_offset_eV": -0.77, "work_of_separation_J_per_m2": 0.95, "shortest_distance_across_A": 2.58, "interface_dipole_eV": -2.09, "alignment": "straddling (type I), with the lower conduction edge in BaSe and the higher valence edge in BaSe"}, "standard_errors": {}, "definitions": {"valence_offset_eV": "The film's valence edge less the substrate's.", "conduction_offset_eV": "The film's conduction edge less the substrate's.", "work_of_separation_J_per_m2": "The energy to part the interface into two relaxed slabs, with the film still strained.", "shortest_distance_across_A": "The shortest distance between an atom of the substrate and one of the film.", "interface_dipole_eV": "How far joining raises the film's levels against the substrate's, from where a common vacuum level puts them."}, "search": ["the learned potential PET-MAD, with D3's dispersion, relaxed 32 placings, and has a work of separation of 0.99 J/m² for this one", "HfO₂ ends, before relaxing and in one cell of its face, in O₂, O₂ at 0.6 Å, Hf₂ at 1.1 Å, Hf₂ at 1.4 Å (the cut goes through a plane of O₄, and leaves it partly filled, with O₂)", "BaSe ends, before relaxing and in one cell of its face, in BaSe, BaSe at 3.3 Å"], "other_endings": [], "bonding": "shortest distance across 2.58 Å (Ba–O, the film's atom first); contacts within 1.17 times their covalent radii and 0.7 Å of both atoms' shortest: Ba–O 9.0 per nm² at 2.58–3.23 Å, Se–Hf 4.0 per nm² at 2.75–3.21 Å", "structure": {"cell_A": [[0.0, 9.968, 0.0], [-10.074, 0.0, 0.0], [0.0, 0.0, 50.4]], "symbols": "O O O O Hf Hf Hf Hf O O O O O O O O Hf Hf Hf Hf O O O O O O O O Hf Hf Hf Hf O O O O O O O O Hf Hf Hf Hf O O O O O O O O Hf Hf Hf Hf O O O O O O O O Hf Hf Hf Hf O O O O O O O O Hf Hf Hf Hf O O O O O O O O Hf Hf Hf Hf O O O O O O O O Hf Hf Hf Hf O O O O O O O O Hf Hf Hf Hf O O O O O O O O Hf Hf Hf Hf O O O O O O O O Hf Hf Hf Hf O O O O O O O O Hf Hf Hf Hf O O O O O O O O Hf Hf Hf Hf O O O O Ba Se Ba Se Ba Se Ba Se Ba Se Ba Se Ba Se Ba Se Ba Se Ba Se Ba Se Ba Se Ba Se Ba Se Ba Se Ba Se Ba Se Ba Se Ba Se Ba Se Ba Se Ba Se Ba Se Ba Se Ba Se Ba Se Ba Se Ba Se Ba Se Ba Se", "substrate_atoms": 168, "positions_from_the_learned_potential_A": [[-2.42, 4.96, 6.66], [-0.1, 9.94, 6.67], [-2.82, 7.79, 6.93], [-4.73, 2.81, 6.93], [-1.25, 3.78, 7.69], [-1.27, 8.76, 7.69], [-3.48, 6.2, 7.86], [-4.07, 1.21, 7.87], [-2.14, 2.09, 8.27], [-0.37, 7.07, 8.27], [-2.44, 4.78, 9.17], [-5.11, 9.77, 9.17], [-9.98, 4.8, 8.99], [-2.61, 9.78, 8.99], [-4.61, 2.19, 9.63], [-2.94, 7.17, 9.63], [-1.17, 6.12, 10.14], [-1.35, 1.14, 10.14], [-3.74, 3.84, 10.52], [-3.81, 8.82, 10.52], [-0.59, 7.86, 11.02], [-1.93, 2.87, 11.02], [-4.99, 5.19, 11.57], [-2.56, 0.21, 11.57], [-2.47, 5.25, 11.74], [-0.05, 0.27, 11.74], [-3.18, 7.89, 12.32], [-4.37, 2.9, 12.32], [-1.23, 3.84, 12.78], [-1.29, 8.82, 12.78], [-3.81, 6.13, 13.15], [-3.75, 1.15, 13.15], [-1.86, 2.08, 13.61], [-0.66, 7.07, 13.61], [-2.53, 4.75, 14.21], [-5.02, 9.73, 14.21], [-0.01, 4.75, 14.33], [-2.51, 9.73, 14.33], [-4.37, 2.08, 14.93], [-3.18, 7.07, 14.93], [-1.29, 6.13, 15.39], [-1.23, 1.15, 15.39], [-3.75, 3.84, 15.75], [-3.81, 8.82, 15.75], [-0.66, 7.89, 16.22], [-1.86, 2.9, 16.22], [-5.02, 5.22, 16.81], [-2.53, 0.23, 16.81], [-2.51, 5.22, 16.94], [-0.01, 0.23, 16.94], [-3.18, 7.89, 17.53], [-4.37, 2.9, 17.53], [-1.23, 3.84, 18.0], [-1.29, 8.82, 18.0], [-3.81, 6.13, 18.36], [-3.75, 1.15, 18.36], [-1.86, 2.08, 18.82], [-0.66, 7.07, 18.82], [-2.57, 4.72, 19.42], [-4.98, 9.71, 19.43], [-0.04, 4.76, 19.54], [-2.48, 9.75, 19.6], [-4.45, 2.11, 20.13], [-3.12, 7.1, 20.13], [-1.33, 6.09, 20.56], [-1.22, 1.12, 20.6], [-3.93, 3.84, 21.04], [-3.76, 8.82, 21.01], [-0.31, 7.65, 21.59], [-2.16, 2.72, 21.54], [-5.13, 5.24, 22.23], [-2.46, 0.16, 22.18], [-2.61, 5.14, 21.99], [-10.01, 0.15, 22.0], [-2.85, 7.76, 22.82], [-4.68, 2.92, 22.84], [-1.43, 3.75, 23.16], [-1.06, 8.74, 23.2], [-3.74, 6.09, 23.55], [-3.72, 1.3, 23.45], [-2.24, 2.34, 24.31], [-0.23, 7.3, 24.29], [-2.23, 5.1, 24.44], [-4.91, 0.24, 24.57], [-7.45, 4.96, 6.66], [-5.14, 9.94, 6.67], [-7.86, 7.79, 6.93], [-9.77, 2.81, 6.93], [-6.29, 3.78, 7.69], [-6.31, 8.76, 7.69], [-8.52, 6.2, 7.86], [-9.11, 1.21, 7.87], [-7.18, 2.09, 8.27], [-5.41, 7.07, 8.27], [-7.48, 4.78, 9.17], [-0.08, 9.77, 9.17], [-4.94, 4.8, 8.99], [-7.64, 9.78, 8.99], [-9.65, 2.19, 9.63], [-7.98, 7.17, 9.63], [-6.2, 6.12, 10.14], [-6.39, 1.14, 10.14], [-8.78, 3.84, 10.52], [-8.85, 8.82, 10.52], [-5.63, 7.86, 11.02], [-6.97, 2.87, 11.02], [-10.03, 5.19, 11.57], [-7.6, 0.21, 11.57], [-7.5, 5.25, 11.74], [-5.09, 0.27, 11.74], [-8.22, 7.89, 12.32], [-9.41, 2.9, 12.32], [-6.27, 3.84, 12.78], [-6.33, 8.82, 12.78], [-8.84, 6.13, 13.15], [-8.79, 1.15, 13.15], [-6.89, 2.08, 13.61], [-5.7, 7.07, 13.61], [-7.57, 4.75, 14.21], [-10.06, 9.73, 14.21], [-5.05, 4.75, 14.33], [-7.54, 9.73, 14.33], [-9.41, 2.08, 14.93], [-8.22, 7.07, 14.93], [-6.33, 6.13, 15.39], [-6.27, 1.15, 15.39], [-8.79, 3.84, 15.75], [-8.84, 8.82, 15.75], [-5.7, 7.89, 16.22], [-6.89, 2.9, 16.22], [-10.06, 5.22, 16.81], [-7.57, 0.23, 16.81], [-7.54, 5.22, 16.94], [-5.05, 0.23, 16.94], [-8.22, 7.89, 17.53], [-9.41, 2.9, 17.53], [-6.27, 3.84, 18.0], [-6.33, 8.82, 18.0], [-8.84, 6.13, 18.36], [-8.79, 1.15, 18.36], [-6.89, 2.08, 18.82], [-5.7, 7.07, 18.82], [-7.6, 4.72, 19.41], [-10.03, 9.69, 19.42], [-5.09, 4.79, 19.61], [-7.5, 9.78, 19.6], [-9.48, 2.09, 20.14], [-8.13, 7.11, 20.11], [-6.32, 6.19, 20.64], [-6.26, 1.19, 20.65], [-8.81, 3.82, 20.93], [-8.69, 8.86, 21.0], [-5.52, 7.84, 21.55], [-7.04, 2.87, 21.53], [-0.11, 5.08, 22.03], [-7.51, 0.3, 22.2], [-7.61, 5.22, 21.97], [-4.98, 0.24, 22.05], [-7.88, 7.91, 22.73], [-9.67, 2.8, 22.81], [-6.61, 3.95, 23.39], [-6.08, 8.89, 23.38], [-9.0, 6.34, 23.18], [-8.86, 1.17, 23.57], [-7.31, 2.29, 24.24], [-5.07, 7.44, 24.25], [-8.09, 5.11, 24.4], [-0.29, 0.17, 24.46], [-3.47, 0.94, 43.72], [-6.49, 1.93, 43.74], [-6.49, 1.94, 40.43], [-3.47, 0.94, 40.43], [-3.47, 0.94, 37.07], [-6.49, 1.93, 37.07], [-6.49, 1.93, 33.72], [-3.47, 0.94, 33.72], [-3.46, 0.92, 30.43], [-6.5, 1.94, 30.36], [-6.38, 1.85, 26.63], [-3.43, 0.96, 27.39], [-9.51, 2.93, 43.72], [-2.46, 3.93, 43.74], [-2.46, 3.93, 40.43], [-9.51, 2.93, 40.43], [-9.52, 2.93, 37.07], [-2.46, 3.93, 37.07], [-2.46, 3.93, 33.72], [-9.52, 2.93, 33.72], [-9.52, 2.96, 30.24], [-2.48, 3.92, 30.44], [-2.37, 3.86, 26.76], [-9.41, 2.88, 27.05], [-1.45, 6.92, 43.72], [-4.47, 7.91, 43.74], [-4.48, 7.92, 40.43], [-1.45, 6.92, 40.43], [-1.46, 6.92, 37.07], [-4.48, 7.91, 37.07], [-4.48, 7.91, 33.72], [-1.46, 6.92, 33.72], [-1.48, 6.92, 30.36], [-4.55, 7.88, 30.35], [-4.54, 8.11, 26.71], [-1.64, 6.94, 27.29], [-7.5, 8.91, 43.72], [-0.44, 9.91, 43.74], [-0.45, 9.91, 40.43], [-7.5, 8.91, 40.43], [-7.5, 8.91, 37.07], [-0.45, 9.91, 37.07], [-0.45, 9.91, 33.72], [-7.5, 8.91, 33.72], [-7.5, 8.94, 30.42], [-0.4, 9.91, 30.47], [-0.48, 9.88, 27.01], [-7.61, 9.01, 25.83], [-5.48, 4.92, 43.72], [-8.5, 5.92, 43.74], [-8.5, 5.92, 40.43], [-5.48, 4.93, 40.43], [-5.49, 4.92, 37.07], [-8.51, 5.92, 37.07], [-8.51, 5.92, 33.72], [-5.49, 4.92, 33.72], [-5.47, 4.89, 30.37], [-8.45, 5.96, 30.25], [-8.67, 5.94, 26.74], [-5.28, 4.75, 25.73]], "relaxed_positions_A": [[-2.42, 4.96, 6.66], [-0.1, 9.94, 6.67], [-2.82, 7.79, 6.93], [-4.73, 2.81, 6.93], [-1.25, 3.78, 7.69], [-1.27, 8.76, 7.69], [-3.48, 6.2, 7.86], [-4.07, 1.21, 7.87], [-2.14, 2.09, 8.27], [-0.37, 7.07, 8.27], [-2.44, 4.78, 9.17], [-5.11, 9.77, 9.17], [-9.98, 4.8, 8.99], [-2.61, 9.78, 8.99], [-4.61, 2.19, 9.63], [-2.94, 7.17, 9.63], [-1.17, 6.12, 10.14], [-1.35, 1.14, 10.14], [-3.74, 3.84, 10.52], [-3.81, 8.82, 10.52], [-0.59, 7.86, 11.02], [-1.93, 2.87, 11.02], [-4.99, 5.19, 11.57], [-2.56, 0.21, 11.57], [-2.47, 5.25, 11.74], [-0.05, 0.27, 11.74], [-3.18, 7.89, 12.32], [-4.37, 2.9, 12.32], [-1.23, 3.84, 12.78], [-1.29, 8.82, 12.78], [-3.81, 6.13, 13.15], [-3.75, 1.15, 13.15], [-1.86, 2.08, 13.61], [-0.66, 7.07, 13.61], [-2.53, 4.75, 14.21], [-5.02, 9.73, 14.21], [-0.01, 4.75, 14.33], [-2.51, 9.73, 14.33], [-4.37, 2.08, 14.93], [-3.18, 7.07, 14.93], [-1.29, 6.13, 15.39], [-1.23, 1.15, 15.39], [-3.75, 3.84, 15.75], [-3.81, 8.82, 15.75], [-0.66, 7.89, 16.22], [-1.86, 2.9, 16.22], [-5.02, 5.22, 16.81], [-2.53, 0.23, 16.81], [-2.51, 5.22, 16.94], [-0.01, 0.23, 16.94], [-3.18, 7.89, 17.53], [-4.37, 2.9, 17.53], [-1.23, 3.84, 18.0], [-1.29, 8.82, 18.0], [-3.81, 6.13, 18.36], [-3.75, 1.15, 18.36], [-1.86, 2.08, 18.82], [-0.66, 7.07, 18.82], [-2.57, 4.71, 19.4], [-4.98, 9.7, 19.41], [-0.04, 4.75, 19.54], [-2.47, 9.74, 19.59], [-4.44, 2.1, 20.12], [-3.13, 7.09, 20.12], [-1.33, 6.09, 20.57], [-1.22, 1.12, 20.61], [-3.93, 3.84, 21.04], [-3.76, 8.82, 21.02], [-0.32, 7.66, 21.57], [-2.14, 2.73, 21.52], [-5.13, 5.25, 22.21], [-2.46, 0.17, 22.16], [-2.61, 5.14, 21.99], [-10.01, 0.14, 22.01], [-2.86, 7.76, 22.8], [-4.67, 2.92, 22.82], [-1.42, 3.75, 23.17], [-1.07, 8.74, 23.21], [-3.74, 6.08, 23.56], [-3.72, 1.31, 23.45], [-2.24, 2.34, 24.29], [-0.23, 7.29, 24.27], [-2.22, 5.1, 24.43], [-4.91, 0.24, 24.57], [-7.45, 4.96, 6.66], [-5.14, 9.94, 6.67], [-7.86, 7.79, 6.93], [-9.77, 2.81, 6.93], [-6.29, 3.78, 7.69], [-6.31, 8.76, 7.69], [-8.52, 6.2, 7.86], [-9.11, 1.21, 7.87], [-7.18, 2.09, 8.27], [-5.41, 7.07, 8.27], [-7.48, 4.78, 9.17], [-0.08, 9.77, 9.17], [-4.94, 4.8, 8.99], [-7.64, 9.78, 8.99], [-9.65, 2.19, 9.63], [-7.98, 7.17, 9.63], [-6.2, 6.12, 10.14], [-6.39, 1.14, 10.14], [-8.78, 3.84, 10.52], [-8.85, 8.82, 10.52], [-5.63, 7.86, 11.02], [-6.97, 2.87, 11.02], [-10.03, 5.19, 11.57], [-7.6, 0.21, 11.57], [-7.5, 5.25, 11.74], [-5.09, 0.27, 11.74], [-8.22, 7.89, 12.32], [-9.41, 2.9, 12.32], [-6.27, 3.84, 12.78], [-6.33, 8.82, 12.78], [-8.84, 6.13, 13.15], [-8.79, 1.15, 13.15], [-6.89, 2.08, 13.61], [-5.7, 7.07, 13.61], [-7.57, 4.75, 14.21], [-10.06, 9.73, 14.21], [-5.05, 4.75, 14.33], [-7.54, 9.73, 14.33], [-9.41, 2.08, 14.93], [-8.22, 7.07, 14.93], [-6.33, 6.13, 15.39], [-6.27, 1.15, 15.39], [-8.79, 3.84, 15.75], [-8.84, 8.82, 15.75], [-5.7, 7.89, 16.22], [-6.89, 2.9, 16.22], [-10.06, 5.22, 16.81], [-7.57, 0.23, 16.81], [-7.54, 5.22, 16.94], [-5.05, 0.23, 16.94], [-8.22, 7.89, 17.53], [-9.41, 2.9, 17.53], [-6.27, 3.84, 18.0], [-6.33, 8.82, 18.0], [-8.84, 6.13, 18.36], [-8.79, 1.15, 18.36], [-6.89, 2.08, 18.82], [-5.7, 7.07, 18.82], [-7.61, 4.72, 19.39], [-10.02, 9.69, 19.41], [-5.09, 4.79, 19.6], [-7.49, 9.78, 19.59], [-9.47, 2.08, 20.13], [-8.15, 7.1, 20.09], [-6.32, 6.19, 20.64], [-6.26, 1.19, 20.66], [-8.81, 3.81, 20.93], [-8.69, 8.86, 21.0], [-5.53, 7.85, 21.52], [-7.01, 2.88, 21.5], [-0.1, 5.08, 22.02], [-7.52, 0.31, 22.18], [-7.62, 5.22, 21.96], [-4.98, 0.24, 22.04], [-7.87, 7.9, 22.69], [-9.65, 2.8, 22.8], [-6.62, 3.96, 23.4], [-6.07, 8.9, 23.39], [-8.99, 6.34, 23.17], [-8.86, 1.15, 23.59], [-7.29, 2.29, 24.22], [-5.06, 7.46, 24.24], [-8.1, 5.11, 24.39], [-0.33, 0.18, 24.46], [-3.48, 0.95, 43.71], [-6.5, 1.95, 43.72], [-6.51, 1.95, 40.42], [-3.48, 0.95, 40.42], [-3.49, 0.95, 37.06], [-6.51, 1.95, 37.06], [-6.51, 1.95, 33.71], [-3.49, 0.95, 33.71], [-3.48, 0.93, 30.42], [-6.52, 1.95, 30.26], [-6.38, 1.86, 26.65], [-3.42, 0.95, 27.35], [-9.53, 2.94, 43.71], [-2.47, 3.94, 43.72], [-2.48, 3.94, 40.42], [-9.53, 2.95, 40.42], [-9.53, 2.94, 37.06], [-2.48, 3.94, 37.06], [-2.48, 3.94, 33.71], [-9.53, 2.94, 33.71], [-9.54, 2.97, 30.25], [-2.5, 3.94, 30.39], [-2.38, 3.87, 26.77], [-9.41, 2.9, 26.98], [-1.47, 6.93, 43.71], [-4.49, 7.93, 43.72], [-4.49, 7.93, 40.42], [-1.47, 6.93, 40.42], [-1.47, 6.93, 37.06], [-4.49, 7.93, 37.06], [-4.49, 7.93, 33.71], [-1.47, 6.93, 33.71], [-1.5, 6.93, 30.36], [-4.58, 7.89, 30.29], [-4.58, 8.1, 26.76], [-1.68, 6.97, 27.25], [-7.51, 8.92, 43.71], [-0.46, 9.92, 43.72], [-0.46, 9.92, 40.42], [-7.51, 8.93, 40.42], [-7.52, 8.92, 37.06], [-0.46, 9.92, 37.06], [-0.46, 9.92, 33.71], [-7.52, 8.92, 33.71], [-7.52, 8.95, 30.49], [-0.42, 9.92, 30.43], [-0.49, 9.89, 27.03], [-7.64, 9.04, 25.71], [-5.5, 4.94, 43.71], [-8.52, 5.93, 43.72], [-8.52, 5.94, 40.42], [-5.5, 4.94, 40.42], [-5.5, 4.94, 37.06], [-8.52, 5.93, 37.06], [-8.52, 5.93, 33.71], [-5.5, 4.94, 33.71], [-5.49, 4.9, 30.43], [-8.47, 5.98, 30.16], [-8.71, 5.97, 26.74], [-5.27, 4.74, 25.66]], "largest_force_eV_per_A": 0.041}, "notes_on_the_results": {"warnings": ["HfO₂'s bare levels, and so the dipole, are those of its partly filled plane, and may be far from a real surface's. So may the line-up, where the crystals hardly bond.", "In the slab of BaSe, the elements' potentials have shifted from the bulk's by amounts that differ by 0.31 eV, and their mean places its edges.", "The joined cell has rearranged, moving an atom of Se in BaSe by 1.4 Å, and another search could end elsewhere."]}, "run_times": ["structure search with the learned potential PET-MAD and D3 (228 atoms): 420 s on 16 vCPUs (Intel Xeon).", "r²SCAN+rVV10 potentials and edges of a bulk crystal in our DFT code, 2 runs (2 to 24 atoms): 7 to 12 s each on 16 vCPUs (Intel Xeon).", "HSE06 band edges of a bulk crystal in our DFT code (24 atoms): 25 s on 60 vCPUs (AMD EPYC).", "HSE06 band edges of a bulk crystal in our DFT code (2 atoms): 6 s on 16 vCPUs (AMD EPYC).", "r²SCAN+rVV10 relaxation of a slab in our DFT code, 3 runs (60 to 228 atoms): 67 to 1,305 s each on 16 vCPUs (AMD EPYC, Intel Xeon).", "r²SCAN+rVV10 single point of a slab in our DFT code, 3 runs (60 to 228 atoms): 29 to 348 s each on 16 vCPUs (AMD EPYC)."]}